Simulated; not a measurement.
{"formula": "La2ScSbO7", "space_group": "Imma", "property": "Bader charges", "method": {"name": "r²SCAN, with Bader's analysis of the density", "program": "our DFT code", "known_error": "In our tests on over 100 crystals, our DFT code's and VASP's mean charges of an element differed by 0.01 e in the median, and by about 0.3 e at most, in perchlorates, where our DFT code's match a calculation with all the electrons."}, "notes": ["A Bader charge is not an oxidation state: in a salt it's usually smaller, and in an alloy it also counts how the atoms share the space.", "Our own script averages the atoms' charges, and gives any maximum of the density on a bond between two like atoms of a non-metal or metalloid to those atoms.", "The values leave out spin–orbit coupling.", "The remaining notes are on the crystal's structure and ground state.", "The gap in r²SCAN is typically 20 to 30% too narrow, by our tests."], "structure": {"cell": {"a": 7.535, "b": 7.59, "c": 10.664}, "sites": [["La", "4a", 0, 0, 0], ["La", "4c", 0.25, 0.25, 0.25], ["Sc", "4d", 0.25, 0.25, 0.75], ["Sb", "4b", 0, 0, 0.5], ["O", "4e", 0, 0.25, 0.1277], ["O", "4e", 0, 0.25, 0.4323], ["O", "4e", 0, 0.25, 0.8407], ["O", "16j", 0.1926, 0.0371, 0.6239]], "relaxed_in": "r²SCAN", "starting_structure": "a guess, made by putting other elements into another crystal's structure, and relaxing or resizing it with learned potentials"}, "values": {"mean_charges_e": {"La": 2.16, "Sc": 2.14, "Sb": 3.06, "O": -1.36}, "mean_basin_volumes_Å3": {"La": 18.1, "Sc": 8.6, "Sb": 9.2, "O": 14.1}}, "ground_state": {"method": "r²SCAN", "program": "our DFT code", "energy_above_hull_meV_per_atom": 0, "magnetic_order": "none"}, "run_times": {"this_property": ["Our DFT code, r²SCAN single point with Bader charges (22 atoms, 5×5×5 k-mesh): 33 s on 4 vCPUs (AMD EPYC)."]}}